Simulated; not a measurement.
{"formula": "GeAsTe", "space_group": "Pnna", "property": "Bader charges", "method": {"name": "r²SCAN+rVV10, with Bader's analysis of the density", "program": "our DFT code", "known_error": "In our tests on over 100 crystals, our DFT code's and VASP's mean charges of an element differed by 0.01 e in the median, and by about 0.3 e at most, in perchlorates, where our DFT code's match a calculation with all the electrons."}, "notes": ["A Bader charge is not an oxidation state: in a salt it's usually smaller, and in an alloy it also counts how the atoms share the space.", "Our own script averages the atoms' charges, and gives any maximum of the density on a bond between two like atoms of a non-metal or metalloid to those atoms.", "The values leave out spin–orbit coupling.", "The remaining notes are on the crystal's structure and ground state.", "Without spin–orbit coupling, a narrow gap in r²SCAN+rVV10 of a compound of Sb, Te, Hg or Tl can be too wide as well as too narrow."], "values": {"mean_charges_e": {"Ge": 0.42, "As": -0.17, "Te": -0.25}, "mean_basin_volumes_Å3": {"Ge": 19.4, "As": 29.1, "Te": 39.9}}, "structure": {"cell": {"a": 5.294, "b": 10.399, "c": 12.845}, "sites": [["Ge", "4c", 0.25, 0, 0.2286], ["Ge", "4d", 0.7267, 0.25, 0.25], ["As", "8e", 0.0739, 0.5784, 0.853], ["Te", "8e", 0.0664, 0.668, 0.3974]], "relaxed_in": "r²SCAN+rVV10", "starting_structure": "a guess, made by putting other elements into another crystal's structure, and relaxing or resizing it with learned potentials"}, "ground_state": {"method": "r²SCAN+rVV10", "program": "our DFT code", "energy_above_hull_meV_per_atom": 13, "magnetic_order": "none"}, "run_times": {"this_property": ["Our DFT code, r²SCAN+rVV10 single point with Bader charges (24 atoms, 60 k-points): 29 s on 16 vCPUs (AMD EPYC)."]}}